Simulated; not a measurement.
{"what": "One Ar atom of 15 eV hits bare monoclinic HfO₂(-111), along the normal, as an ion from a plasma would", "aimed_at": "point 1 of an evenly scattered sequence", "series": "Other records change one of the energy, the projectile, the angle, the aim and the surface.", "method": "Born–Oppenheimer dynamics on r²SCAN forces from plane-wave PAW DFT in VASP, at a cutoff of 400 eV, with the PAW files O_GW_new, Hf_sv_GW and Ar_GW, the Γ point, Gaussian smearing of 0.08 eV and no dipole correction. Our script moved the atoms by velocity Verlet, with a varying time step. The slab was relaxed in r²SCAN, to forces of 0.03 eV/Å, and starts at rest, with no thermal or zero-point motion. The Ar arrives as a neutral atom with 15 eV far from the surface, and stands for an ion that has been neutralised on its way in. The atoms at the slab's back are on weak springs, with friction and a mass of at least 16 daltons, so that they take up the shock as a deep solid would. Atoms over 4.6 Å to the side of the first contact have a weaker friction, which takes up what would have spread sideways, unless the projectile has touched them or they're off their sites. Spin-polarised states are tried as atoms come loose. They're also tried every 70 steps while a bond is broken. If a trial's state is lower, and the atom or group that gains the moment is loose, that gets the difference back as motion, having been pulled back by too high a state. Otherwise the difference is lost. Whatever comes clear of the slab is taken out of the cell, and its energy is corrected for the rest of its way by calculating it and the slab apart. The run ends 60 fs after the last atom had 1 eV or was on its way out, or at a limit of time or steps. It goes on for up to 510 fs after the hardest collision while a halogen, or a projectile heavier than He, is driven in and most of the energy is potential, since it may then rebound. If a bond has changed, an atom other than H is over 2 Å from its place, or the slab has gained or lost an atom, it's then relaxed with its back held, which is a sudden quench.", "surface": "The slab was cut from the bulk crystal, with 3 trilayers, of which the lowest is held. Its back is bare and relaxed. For this impact it was thickened by 3.2 Å of its crystal. The cell is Hf₄₈O₉₆, over 131 Å², and 12.0 Å thick. Here only 27 atoms count as its back, and the rest are free.", "known_errors": "This is one trajectory, and no yield or mean. The first collision changes smoothly with the aim and the energy, but what leaves and what damage stays can change wholly with a shift of a few tenths of an Å, as a real surface's vibrations would bring. The surface is undamaged, where one under a plasma is soon disordered. The electrons stay in their ground state, so an ion's neutralisation energy and any heating of the electrons are left out. Along the part of its path that lies no more than 1 Å outside the slab, Lindhard and Scharff's formula puts the projectile's loss to them at 0.9 eV (6% of its energy), which is only a rough guide for so slow an atom, and ignores the slab's gap, which should lessen it. The usual cells' sizes and frictions were tested with the learned potential NEP89 and a ZBL repulsion, on 780 impacts of Ar at 25 to 75 eV on 13 surfaces, against cells of about 800 to 1,500 atoms, which for the amorphous ones were wider but no deeper. The projectile's fate was the same in 97%, and the energy that it kept differed by a mean 0.4% of the impact's. Where either cell lost an atom off its top, both lost as many in about 70%. The counts of broken bonds differed by 28% of their mean. This sort of impact hasn't been checked against measurements.", "doubts": ["Some of these results are doubtful; see the notes after them."], "depths": "Depths count down from the host's top, which is the highest atom of its own elements in the slab at rest, outside any loose molecule, and are negative above that. Bonds are judged by distance.", "first_atoms_near_the_line_of_flight_in_r²SCAN": [{"atom": "O", "depth_Å": 1.17, "off_the_line_by_Å": 0.8, "bonded_to": "3 Hf", "its_shortest_bond_Å": 2.07, "Bader_charge_e": -1.32}, {"atom": "Hf", "depth_Å": 1.18, "off_the_line_by_Å": 1.59, "bonded_to": "6 O", "its_shortest_bond_Å": 2.0, "Bader_charge_e": 2.62}, {"atom": "O", "depth_Å": 3.14, "off_the_line_by_Å": 1.78, "bonded_to": "3 Hf", "its_shortest_bond_Å": 2.0, "Bader_charge_e": -1.28}, {"atom": "O", "depth_Å": 5.07, "off_the_line_by_Å": 0.73, "bonded_to": "4 Hf", "its_shortest_bond_Å": 2.14, "Bader_charge_e": -1.36}], "outcome_in_r²SCAN": "The Ar is reflected, and keeps 2.90 eV (19.3% of its energy). Nothing else leaves within 255 fs. No bond is left broken or new.", "the_trajectory_in_r²SCAN": {"fs": 255, "steps": 99, "the_projectile's_greatest_depth_Å": 0.13, "its_closest_approaches_Å": {"Hf": 1.94, "O": 1.87}, "what_came_clear": [{"what": "Ar", "through": "the top", "clear_after_fs": 195, "kinetic_energy_far_away_eV": 2.9, "degrees_from_the_normal": 39, "turned_by_degrees": 141, "cost_of_the_rest_of_its_way_when_taken_out_eV": 0.01}], "greatest_kinetic_energy_of_one_of_the_slab's_atoms_eV": {"O": {"in_the_trajectory": 4.1, "from_a_head-on_collision_of_two_free_atoms": 12.25}, "Hf": {"in_the_trajectory": 2.04, "from_a_head-on_collision_of_two_free_atoms": 8.97}}, "where_the_energy_is_at_the_end_eV": {"the_motion_of_all_that_left": 2.9, "the_motion_of_all_that_stayed": 4.82, "potential_energy": 5.42, "taken_up_by_friction": 2.26, "lost_by_the_total's_error": -0.39}, "some_steps": {"columns": ["fs", "the projectile's depth, Å", "its kinetic energy, eV", "its nearest atom, Å", "the slab's kinetic energy, eV", "the potential energy, eV"], "rows": [[1.3, -2.94, 15.03, "O 3.73", 0.0, -0.03], [8.9, -2.29, 15.05, "O 3.24", 0.0, -0.05], [16.6, -1.64, 14.91, "O 2.83", 0.0, 0.1], [24.3, -0.99, 13.7, "O 2.32", 0.04, 1.26], [32.9, -0.36, 8.16, "O 1.89", 1.11, 5.75], [41.6, 0.04, 1.56, "Hf 1.94", 4.56, 8.92], [53.2, 0.13, 1.51, "Hf 2.18", 5.68, 7.84], [75.5, -0.18, 1.56, "O 2.28", 4.23, 9.26], [114.5, -1.15, 2.74, "O 3.05", 4.51, 7.63], [132.5, -1.68, 2.92, "O 3.23", 4.46, 7.41], [150.5, -2.21, 2.93, "O 3.71", 6.69, 4.98], [186.0, -3.25, 2.91, "O 4.14", 5.56, 5.77], [227.7, null, null, null, 5.29, 5.35]]}}, "the_hardest_collision": {"about": "The step with the greatest force on the projectile, before anything had left. Its potential energy counts from the slab at rest and the projectile far away, and is a single point in each method on r²SCAN's structures.", "fs": 41.6, "depth_Å": 0.04, "nearest_atom": "Hf", "distance_Å": 1.94, "r²SCAN_force_eV_per_Å": 19.5, "the_projectile's_kinetic_energy_eV": 1.56, "potential_energy_eV": {"r²SCAN": 8.92, "r²SCAN+rVV10": 8.69, "PBEsol": 8.28, "RPBE": 9.75}, "the_methods'_spread": "1.47 eV, which is 10% of the impact's energy"}, "starting_structure": {"about": "36 atoms at and beneath the first contact, relaxed in r²SCAN. All places are in Cartesian Å, with x and y from the aim, and z from the host's top. The line of flight crosses x = y = 0 at z = 2.00.", "cell": [[11.87, 0.0, 0.0], [-4.945, 11.033, 0.0], [0.0, 0.0, 26.0]], "r²SCAN_gap_on_these_k-points_eV": 4.42, "atoms": ["O 0.83 2.14 0.00", "O 0.17 -5.21 0.00", "O -2.49 -2.45 -0.44", "O 3.78 1.22 -0.44", "O -1.83 4.90 -0.44", "O -1.90 1.15 -0.56", "O 3.71 -2.53 -0.56", "Hf -0.69 3.01 -0.90", "Hf -1.35 -4.34 -0.90", "Hf 4.92 -0.66 -0.90", "O -0.06 -2.66 -0.96", "O 0.60 4.69 -0.96", "O 0.72 -0.34 -1.17", "Hf -1.30 -0.92 -1.18", "Hf 1.92 1.33 -1.43", "Hf -4.34 -2.35 -1.43", "Hf 1.85 -2.13 -1.48", "Hf -3.76 1.55 -1.48", "O -3.33 -0.46 -1.97", "O 2.93 3.22 -1.97", "O 2.27 -4.14 -1.97", "O 3.08 -0.56 -2.18", "O -2.53 3.12 -2.18", "O 0.24 2.26 -2.50", "O -1.24 -1.28 -3.14", "O 1.46 -2.20 -3.54", "O -4.14 1.48 -3.54", "O 2.26 1.37 -3.76", "Hf -2.99 -0.39 -4.08", "O -1.72 1.22 -4.22", "Hf 2.77 -0.61 -4.30", "Hf 0.22 1.81 -4.49", "O -0.90 3.64 -4.62", "Hf -0.30 -2.14 -4.77", "O 0.70 -0.19 -5.07", "O -1.97 -1.20 -5.65"]}, "notes_on_the_results": {"doubts": ["The total energy rose by up to 0.39 eV (3% of the impact's energy)."]}, "run_times": ["r²SCAN relaxation in VASP (144 atoms): 2,528 s on 32 vCPUs (Intel Xeon).", "single points of a free atom or molecule in VASP, in several spin states (r²SCAN) (1 atoms): 32 s on 16 vCPUs (AMD EPYC).", "a leg of a r²SCAN trajectory in VASP, 3 runs (145 atoms): 629 to 7,356 s each on 32 vCPUs (Intel Xeon).", "single points in VASP (r²SCAN, r²SCAN+rVV10, PBEsol, RPBE), 2 runs (144 to 145 atoms): 798 to 5,253 s each on 32 vCPUs (Intel Xeon).", "single points of a free atom or molecule in VASP, in several spin states (r²SCAN, r²SCAN+rVV10, PBEsol, RPBE) (1 atoms): 54 s on 16 vCPUs (AMD EPYC).", "r²SCAN single point in VASP, with Bader's charges by critic2 (144 atoms): 340 s on 32 vCPUs (Intel Xeon)."]}